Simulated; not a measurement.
{"property": "segregation of a dopant, solute or vacancy to a planar fault", "host": "AlN", "host_structure": "wurtzite", "fault": "I1 stacking fault on (0 0 0 1)", "guest": "interstitial Li, at a charge of +1", "series": ["Interstitials at the I1 stacking fault on (0 0 0 1) in wurtzite AlN"], "definition": "A segregation energy is that of the cell with the guest at a site, less that with it at the reference, 12.3 Å from the fault's middle. A negative one means that the fault binds the guest. The cell has a uniform background of opposite charge, and no free carriers. The record is for this charge alone, which needn't be the stable one. The fault is polar: in r²SCAN an electron's potential energy steps by −0.291 eV across it, as the height rises towards the cation face. So a positive guest lies 0.291 eV higher anywhere above the fault, until free carriers screen the step. Its energies are shifted to count from the crystal on the other side, with the repeated cell's own field taken out. Every method takes r²SCAN's step, so they agree more than they otherwise would.", "method": "r²SCAN, with plane waves and PAW, in a fixed periodic cell of 264 sites, in which the faults lie 27 Å apart and the guest 10.8 Å from its images. The learned potential PET-MAD, which knows no charge, relaxed 35 starts, in the empty spheres and bonds near the fault and far from it. r²SCAN relaxed every atom from 21 starts, among them the potential's lowest forms, shaken and without symmetry. The plane waves faded out smoothly about a cutoff of 510 eV, with Gaussian smearing of 0.01 eV, and energies are taken to zero width. The k-mesh was 2×2×1, shifted off Γ. The DFT code's search for lower electronic states ran on each final structure, and included magnetic ones. HSE06 and PBEsol repeated the main sites as single points on r²SCAN's structures, at 480 and 480 eV. The structures were scaled by 1.002 for PBEsol, which brings the pure host to that functional's own volume. There is no spin–orbit coupling, and no vibration or temperature. Neighbours are listed out to 2.30 Å, or to 1.22 times the nearest one's distance if that is more.", "known_errors": "No segregation energy has been checked against a measurement. Wider or longer cells moved ten guests' energies by 0.003 eV (3%) on average, and at most by 0.019. A search with about three times the starts, and harder shakes, changed one of 32 cases drawn at random by over 0.01 eV: an interstitial H, by 0.08. None of those guests had a lone pair.", "segregation_energy_on_the_lowest_site_found_in_the_fault's_own_layers_eV": {"r2SCAN": -0.247, "HSE06": -0.242, "PBEsol": -0.203}, "agreement": "The methods agree on the sign. They span 0.044, or 19% of their mean size.", "sites": [{"height_ang": 0.3, "segregation_energy_eV": {"r2SCAN": -0.247, "HSE06": -0.242, "PBEsol": -0.203}, "r2SCAN": {"neighbours_ang": "1 N at 1.841, 3 N at 1.864, 3 Al at 2.291", "bader_charge_e": 0.82, "gap_on_a_mesh_that_misses_the_band_edges_eV": 4.82}}, {"height_ang": -0.35, "segregation_energy_eV": {"r2SCAN": 1.291}, "r2SCAN": {"neighbours_ang": "4 Al at 2.078, 3 N at 2.115, 3 N at 2.158", "bader_charge_e": 0.83, "gap_on_a_mesh_that_misses_the_band_edges_eV": 4.87}}, {"height_ang": -2.36, "segregation_energy_eV": {"r2SCAN": 0.013}, "r2SCAN": {"neighbours_ang": "3 N at 1.921, 3 Al at 2.237", "bader_charge_e": 0.84, "gap_on_a_mesh_that_misses_the_band_edges_eV": 4.95}}, {"height_ang": 2.64, "segregation_energy_eV": {"r2SCAN": 0.298}, "r2SCAN": {"neighbours_ang": "3 N at 1.920, 3 Al at 2.234", "bader_charge_e": 0.84, "gap_on_a_mesh_that_misses_the_band_edges_eV": 4.9}}, {"height_ang": -4.85, "segregation_energy_eV": {"r2SCAN": 0.002}, "r2SCAN": {"neighbours_ang": "3 N at 1.920, 3 Al at 2.238", "bader_charge_e": 0.84, "gap_on_a_mesh_that_misses_the_band_edges_eV": 5.14}}, {"height_ang": 5.13, "segregation_energy_eV": {"r2SCAN": 0.295}, "r2SCAN": {"neighbours_ang": "3 N at 1.920, 3 Al at 2.237", "bader_charge_e": 0.84, "gap_on_a_mesh_that_misses_the_band_edges_eV": 5.04}}, {"height_ang": -12.33, "role": "the reference", "stands_at_eV": 0.0, "r2SCAN": {"neighbours_ang": "3 N at 1.919, 3 Al at 2.238", "bader_charge_e": 0.84, "gap_on_a_mesh_that_misses_the_band_edges_eV": 5.25}}, {"height_ang": 12.6, "segregation_energy_eV": {"r2SCAN": 0.292}, "r2SCAN": {"neighbours_ang": "3 N at 1.920, 3 Al at 2.237", "bader_charge_e": 0.84, "gap_on_a_mesh_that_misses_the_band_edges_eV": 5.19}}], "clean_fault_r2SCAN": {"energy_mJ_per_m2": 105, "expansion_along_the_normal_ang": 0.036, "volume_for_each_site_ang3": 10.42}, "perfect_crystal_r2SCAN": {"space_group": "P6_3mc (186)", "unstrained_cell_to_which_the_indices_refer": {"a_ang": 3.107, "b_ang": 3.107, "c_ang": 4.979, "alpha": 90.0, "beta": 90.0, "gamma": 120.0}, "bulk_modulus_at_fixed_shape_and_sites_GPa": 211, "unstrained_gap_eV": 4.91}, "structures_r2SCAN": {"about": "The atoms are those nearest the guest, in Å from it, with z along the fault's normal.", "cell_ang": [[9.321, -5.382, 0.0], [0.0, 10.763, 0.0], [-1.554, 0.897, 27.42]], "at_a_height_of_0.3_ang": ["Li 0.000 0.000 0.000", "N 0.000 0.000 -1.841", "N 0.000 -1.757 0.623", "N 1.522 0.879 0.623", "N -1.522 0.879 0.623", "Al -1.628 -0.940 1.309", "Al 0.000 1.880 1.309", "Al 1.628 -0.940 1.309", "Al 0.000 -1.872 -1.350", "Al 1.621 0.936 -1.350", "Al -1.621 0.936 -1.350"], "at_the_reference": ["Li 0.000 0.000 0.000", "N 0.000 -1.759 0.768", "N 1.524 0.880 0.767", "N -1.524 0.880 0.768", "Al 0.000 -1.896 -1.189", "Al -1.642 0.948 -1.189", "Al 1.642 0.948 -1.189", "Al 1.612 -0.931 1.445", "Al 0.000 1.862 1.445", "Al -1.612 -0.931 1.445", "N 0.000 1.771 -1.678", "N -1.534 -0.885 -1.678", "N 1.534 -0.885 -1.678"]}, "run_times": ["r²SCAN relaxation of the perfect crystal, in the DFT code (4 atoms): 10 s on 8 vCPUs (AMD EPYC).", "r²SCAN relaxation of a fault, with single points of it and of the perfect crystal, in the DFT code, 2 runs (22 to 38 atoms): 43 to 101 s each on 16 vCPUs (AMD EPYC).", "a search of a guest's sites and forms on the learned potential PET-MAD (264 atoms): 329 s on 16 vCPUs (AMD EPYC).", "r²SCAN runs of the wide cell without a guest, in the DFT code, 2 runs (264 atoms): 23 to 72 s each on 16 vCPUs (AMD EPYC, Intel Xeon).", "r²SCAN relaxation and single point of a guest at one site, in the DFT code, 21 runs (265 atoms): 186 to 659 s each on 16 vCPUs (AMD EPYC, Intel Xeon).", "HSE06 single points on r²SCAN's structures, in the DFT code (265 atoms): 960 s on 32 vCPUs (Intel Xeon).", "PBEsol search for the perfect crystal's volume, in the DFT code (4 atoms): 4 s on 8 vCPUs (AMD EPYC).", "PBEsol single points on r²SCAN's structures, in the DFT code, 2 runs (265 atoms): 145 to 151 s each on 16 vCPUs (Intel Xeon 6975P-C)."]}